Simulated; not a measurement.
{"formula": "FrBaNbS4", "space_group": "P2_1/m", "property": "effective masses", "method": {"name": "r²SCAN+rVV10 without spin–orbit coupling or phonons, as the bare bands' conductivity masses, averaged over each edge's carriers at 300 K", "program": "The DFT code and BoltzTraP2 26.3.1", "known_error": "In our tests against HSE06 with spin–orbit coupling, r²SCAN's mean masses were 8% off for the electrons of 12 semiconductors and 13% off for the holes of nine, which were mostly too light."}, "notes": ["A carrier's mass is the harmonic mean over directions.", "The distance to the next band is the least at one k-point, among the states within 0.1 eV of the edge.", "Coordinates of k are in the reciprocal axes of the conventional cell.", "The remaining notes are on the crystal's structure and ground state.", "Nearly all the compounds of Fr from which the hull is built are copies of like elements' compounds, so a missing competing phase is likelier than usual.", "The gap in r²SCAN+rVV10 is typically 20 to 30% too narrow, by our tests."], "caution": "The crystal's structure or ground state is in some doubt; see the notes after the results.", "structure": {"cell": {"a": 6.778, "b": 7.062, "c": 10.08, "beta": 111.02}, "sites": [["Fr", "2e", 0.1509, 0.25, 0.4122], ["Ba", "2e", 0.2833, 0.25, 0.973], ["Nb", "2e", 0.6707, 0.25, 0.7976], ["S", "2e", 0.8559, 0.25, 0.0374], ["S", "2e", 0.8962, 0.25, 0.6777], ["S", "4f", 0.5441, 0.0068, 0.2495]], "relaxed_in": "r²SCAN+rVV10", "starting_structure": "a guess, made by putting other elements into another crystal's structure, with its cell estimated from like compounds, by learned potentials and a fit to DFT's volumes"}, "values": {"electron_mass_mₑ": 2.9, "electron_masses_by_direction_mₑ": {"along b": 2.0, "at 6° from a": 3.1, "at 6° from the normal to the ab plane": 5.0}, "electron_density_of_states_mass_mₑ": 4.2, "effective_density_of_conduction_states_at_300_K_per_cm3": 2.1e+20, "conduction_bottom_at": "near k = (0.07, 0, −0.26)", "distance_to_the_next_conduction_band_eV": 0.0, "hole_mass_mₑ": 1.6, "hole_masses_by_direction_mₑ": {"along b": 0.69, "at 2° from a": 3.0, "at 2° from the normal to the ab plane": 25}, "hole_density_of_states_mass_mₑ": 2.8, "effective_density_of_valence_states_at_300_K_per_cm3": 1.2e+20, "valence_top_at": "zone-boundary point k = (0.5, 0, −0.5)", "distance_to_the_next_valence_band_eV": 0.06}, "ground_state": {"method": "r²SCAN+rVV10", "program": "dft", "energy_above_hull_meV_per_atom": 0, "magnetic_order": "none"}, "notes_on_the_results": {"notes": ["The remaining notes are on the crystal's structure and ground state.", "The crystal's relaxation moved far from the starting structure."]}, "run_times": {"this_property": ["r²SCAN+rVV10 single point with band energies, 5 runs (14 atoms, 24 k-points): from 27 s (bands at 39 k-points) to 66 s (bands at 320 k-points) on 16 vCPUs (Intel Xeon), summing to 4.5 min.", "r²SCAN+rVV10 single point with band energies (14 atoms, 24 k-points, bands at 1 k-point): 47 s on 4 vCPUs (Intel Xeon).", "BoltzTraP2, band interpolation and Boltzmann transport (14 atoms, 8 bands, 516 irreducible k-points): 4 s on 4 vCPUs (AMD EPYC).", "Together these used 76 vCPU-minutes."]}}